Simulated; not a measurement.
{"formula": "Mn2S3", "space_group": "P-31c", "property": "altermagnetism and spin splitting", "method": {"name": "r²SCAN", "program": "dft", "known_error": "Its classing of a given order agreed with a second analysis for all 137 antiferromagnets in our tests, so it is as sure as the calculated order and structure."}, "notes": ["The remaining notes are on the crystal's structure and ground state.", "Without a U, r²SCAN can turn an insulating sulfide or selenide with moments into a metal, as r²SCAN did GaV₄S₈ in our tests, though most such metals had no gap in HSE06 either.", "r²SCAN can give a metal moments that are too large, or that the real one lacks, and can choose the wrong order.", "r²SCAN's large moments on Mn made several metals' volumes over 5% too large in our tests."], "caution": "The crystal's structure or ground state is in some doubt; see the notes after the results.", "structure": {"cell": {"a": 6.011, "c": 11.734}, "sites": [["Mn", "2b", 0, 0, 0], ["Mn", "2c", "1/3", "2/3", 0.25], ["Mn", "4f", "1/3", "2/3", 0.5065], ["S", "12i", 0.0105, 0.3474, 0.1144]], "relaxed_in": "r²SCAN", "starting_structure": "a guess, made by putting other elements into another crystal's structure, and relaxing or resizing it with learned potentials"}, "values": {"is_altermagnet": false, "largest_spin_moment_within_a_sphere_μB": 4.04, "best_other_order_less_best_altermagnet_meV_per_magnetic_atom": -19}, "ground_state": {"method": "r²SCAN", "program": "dft", "energy_above_hull_meV_per_atom": 41, "magnetic_order": "antiferromagnetic"}, "notes_on_the_results": {"notes": ["In the calculated order, spins are opposed in all of the Mn2–Mn3 pairs at 3.01 Å and in 2/3 of the Mn1–Mn3 pairs at 3.47 Å. An element's sites are numbered as they come in the structure. The real crystal's pattern can be another.", "It isn't an altermagnet, since a translation takes one spin's atoms to the other's, which makes the two spins' bands the same at every k-point. Of the orders that were searched, the best altermagnet lies 19 meV per Mn higher. That compares the best order of each sort on the structure and k-points of the search's rougher runs, and so leaves out what each gains by relaxing.", "The remaining notes are on the crystal's structure and ground state.", "In its magnetic order, a distortion strains the crystal by up to 0.8% and shifts atoms by up to 0.05 Å, which is averaged out in the structure that is given."]}}